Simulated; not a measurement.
{"property": "local vibrational modes of a defect", "host": "hafnon, HfSiO₄", "formula": "HfSiO4", "defect": "P on a site of Si paired with a vacancy of Hf", "symbol": "P_Si–v_Hf", "charge": "-3", "space_group_of_the_host": "I4_1/amd", "series": ["Local modes of P on a site of Si paired with another defect, in hafnon, HfSiO₄", "Local modes of P_Si–v_Hf in hafnon, HfSiO₄, by charge", "Local modes of P_Si–v_Hf(-3) across hosts"], "method": "Every value is calculated by DFT, and not measured, in the plane-wave PAW program VASP 6.6.1, and is in the meta-GGA r²SCAN unless it's under another method's name. The cell has 96 sites, on the lattice of r²SCAN in our DFT code, with one mean-value k-point, a cutoff of 500 eV and the PAW files Hf_sv_GW, O_GW_new, P_GW and Si. Its charge has a uniform background, and its forces no correction for that. Each run began with a rough one in PBEsol, from neutral atoms, whose mismatch in charge can set off a BRMIX warning there. The form and spin that it starts from were the lowest at this charge in HSE06, in a search of many sites, shapes and spins in our DFT code, on an earlier build, in which this charge is stable for some Fermi levels. That leaves out states whose carrier spreads into the host's bands. Such a search misses a lower form in about 4% of cases. r²SCAN relaxed that start, and moved the light atom (P#1) by ±0.02 Å along three axes. The other force constants began as the perfect supercell's in r²SCAN, with guessed springs for new bonds. Those that a local mode needs were then calculated, by further moves along it, until at least 95% of it lay along calculated moves. That analysis is by our own code. To compare methods, the screened hybrid HSE06 and the GGAs PBEsol and RPBE were each set to relax the defect in that cell, and to move it there along the highest of those modes, up to three (only the highest of a degenerate set), allowing for a small change in their shape. All keep that one lattice. Each method's own would change its values. There is no dispersion term, spin–orbit coupling, temperature or zero-point expansion of the lattice.", "lab_check": "For modes of heavier atoms, r²SCAN passed a check against 45 measured lines in semiconductors, with none in an oxide. It found no mode for one. Its harmonic values of the rest were 2.0% off on average and 9% at worst, and its changes between defects in one host were 8% off, with the right sign in 269 of the 270 that were over 3%. HSE06 was about 2% off, and PBEsol and RPBE 3 to 4% too low. Over both H and heavier atoms, 45 isotope shifts were 4.6% off. Most of the measured lines were read in abstracts, reviews and tables, and no mode in a gap of the host's bands was among them.", "known_error": "In 95 defects in oxides, nitrides and other crystals with wide gaps, a cell of about twice this size changed local modes by 0.5% on average and 2.6% at most, but for one that relaxed otherwise. A 2×2×2 k-mesh changed those of about 120 defects by 0.2% on average and 3% at most. Harder PAW files at 950 eV changed 115 defects' modes by 0.5% on average and 7% at most. Moving every atom changed three defects' by at most 0.2%. A mode near a band's edge can count as local in one cell and not in another, and one can be missed if it's weakly localised, above all in a gap, or if it lies mostly on a displaced neighbour. Under 1,000 cm⁻¹ HSE06's values, which come from its forces, are now and then rough. ", "definitions": "A local mode here lies outside the perfect crystal's phonon bands (over 1% above their top, or in a gap and 2.5% clear of them), and has at least 30% of its kinetic energy on the light atoms and their neighbours. The defect's other atoms may have modes of their own, which are given apart, and only where they were calculated and lie over 2% above the bands. The point group is that of the atoms within about 3 Å of the defect, to 0.05 Å. Modes that it makes degenerate are given as one, at their mean, since the cell's shape and its k-points can split them, and can lower the point group too. Wavenumbers are harmonic unless they're called anharmonic, and are for each element's commonest isotope. Whether a mode shows in infrared absorption or Raman scattering isn't calculated. A light atom's force constants and own wavenumbers are with every other atom held, along its three principal axes, and aren't lines of a spectrum. Its quartiles are those of the wavenumbers among which its kinetic energy along that axis is shared once all atoms move. Inside the host's bands these are rough, since they rest mostly on the perfect crystal's force constants, and are no sharp lines. A small v is a vacancy.", "structure_in_r²SCAN": {"shape": "One P lies on a 4-fold site of Si, with 4 O at 1.50 to 1.58 Å. An 8-fold site of Hf is empty, 3.00 Å from the P.", "point_group": "C2v", "atoms_Å": {"P#1": "0.000 0.000 0.000", "O#2": "1.255 0.000 -0.817", "O#3": "-1.255 0.000 -0.817", "O#4": "0.000 1.178 1.045", "O#5": "0.000 -1.178 1.046"}, "largest_force_left_eV/Å": 0.003}, "electrons_in_r²SCAN": {"net_spin_μB": 0, "least_gap_within_one_spin_at_the_k_point_eV": 5.38, "energies_of_other_net_spins_above_it_unrelaxed_eV": {"2 μB": 5.62}}, "top_of_the_host's_phonon_bands_in_r²SCAN": "1117 cm⁻¹, from the force constants of a perfect cell of 180 sites. Those lack the long-range field of the longest longitudinal optical waves, which may lie higher, or in a gap. Without that field a gap among the optical bands can also close, and a mode in it then isn't listed.", "local_modes": [{"r²SCAN_wavenumber_cm⁻¹": 1209, "degeneracy": 1, "lies": "8% above the host's phonon bands", "shares_of_its_kinetic_energy": {"P#1": 0.37, "O#2": 0.27, "O#3": 0.27}, "moves_for_a_longest_of_1": {"P#1": "-0.84 0.00 0.00", "O#2": "0.85 0.00 -0.53", "O#3": "0.84 0.00 0.53"}, "changes_of_bonds_with_those_moves": {"P#1–O#2": 1.7, "P#1–O#3": -1.7}, "direction_of_P#1's_move": "90° from the c axis", "by_method_cm⁻¹": {"r²SCAN": 1209, "HSE06": 1216, "PBEsol": 1188, "RPBE": 1196}, "methods'_range_as_%_of_their_mean": 2.3}, {"r²SCAN_wavenumber_cm⁻¹": 1154, "degeneracy": 1, "lies": "3% above the host's phonon bands, but so near them that the longest longitudinal optical waves, which the cell lacks, may reach it", "shares_of_its_kinetic_energy": {"O#3": 0.32, "O#2": 0.31, "P#1": 0.2}, "moves_for_a_longest_of_1": {"P#1": "0.00 0.00 0.57", "O#2": "0.85 0.00 -0.52", "O#3": "-0.85 0.00 -0.52", "O#4": "0.00 -0.05 -0.06", "O#5": "0.00 0.05 -0.06"}, "changes_of_bonds_with_those_moves": {"P#1–O#2": 1.31, "P#1–O#3": 1.31, "P#1–O#4": -0.45, "P#1–O#5": -0.45}, "by_method_cm⁻¹": {"r²SCAN": 1154, "HSE06": 1161, "PBEsol": 1131, "RPBE": 1146}, "methods'_range_as_%_of_their_mean": 2.6}], "light_atoms_in_r²SCAN": [{"atom": "P#1", "neighbours_Å": {"O#2": 1.497, "O#3": 1.497, "O#4": 1.575, "O#5": 1.575}, "principal_axes": [{"axis": "-1.00 0.00 0.00", "force_constant_eV/Å²": 79.9, "own_wavenumber_cm⁻¹": 837, "quartiles_cm⁻¹": [360, 560, 1210]}, {"axis": "0.00 0.00 1.00", "force_constant_eV/Å²": 64.8, "own_wavenumber_cm⁻¹": 754, "quartiles_cm⁻¹": [340, 650, 1010]}, {"axis": "0.00 1.00 0.00", "force_constant_eV/Å²": 46.6, "own_wavenumber_cm⁻¹": 639, "quartiles_cm⁻¹": [350, 540, 880]}]}], "bonds_by_method_Å": {"mean from P#1 to O#2 and O#3": {"r²SCAN": 1.497, "HSE06": 1.497, "PBEsol": 1.506, "RPBE": 1.506}}, "host_crystal": {"primitive_cell_Å": ["3.2906 3.2906 2.9854", "-3.2906 -3.2906 2.9854", "3.2906 -3.2906 -2.9854"], "supercell_matrices": {"96 sites": [[-2, 0, 0], [0, 0, -2], [-2, -2, -2]]}}, "run_times": ["r²SCAN relaxation, force constants and local modes, in VASP, in the small cell (95 atoms): 6,042 s on 16 vCPUs (AMD EPYC).", "HSE06 relaxation and displacements, in VASP, in the small cell (95 atoms): 2,725 s on 32 vCPUs (Intel Xeon).", "PBEsol relaxation and displacements, in VASP, in the small cell (95 atoms): 623 s on 16 vCPUs (Intel Xeon).", "RPBE relaxation and displacements, in VASP, in the small cell (95 atoms): 1,057 s on 16 vCPUs (AMD EPYC).", "r²SCAN single point at another spin, in VASP, in the small cell, begun again by direct minimisation as density mixing had failed (95 atoms): 1,943 s on 16 vCPUs (Intel Xeon)."]}